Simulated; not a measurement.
{"material": "amorphous Al₄₇Si₂₉Ta₁₉Ti₅ oxide", "family": "silicate, aluminate and oxynitride glasses", "design": {"Al": 47, "Mg": 0, "Sr": 0, "La": 0, "Y": 0, "Sc": 0, "Ta": 19, "Ti": 5, "nitrogen": 0}, "nominal_atomic_percent": {"Al": 16.43, "Si": 10.14, "Ta": 6.64, "Ti": 1.75, "O": 65.03}, "method": "One small cell of this glass, which a learned potential quenched from the melt. r²SCAN in the DFT code relaxed the atoms without spin, in a cell whose volume the potential had set, and HSE06 was run on the result. A gap lies between a cell's highest filled and lowest empty levels at Γ, so tail and defect states count. The formation energy is from the elements' crystals and O₂ and N₂ molecules, with no correction. The quench is many orders of magnitude faster than any real melt's, and the glass has no hydrogen or pores, so a deposited film may be denser or lighter. This composition may crystallise or unmix when it is really melted.", "check_against_measurements": "None of these values has been checked against measurements.", "atoms_in_the_cell": {"Al": 14, "O": 54, "Si": 8, "Ta": 6, "Ti": 1}, "shows_crystalline_order": false, "formation_energy_ev_per_atom": -3.021, "r2scan_gap_ev": 3.459, "hse06_gap_ev": 4.792, "relaxation": {"converged": true, "steps": 9, "energy_change_ev": -0.159, "largest_force_left_ev_per_angstrom": 0.03}, "structure_from_the_learned_potential": {"cubic_cell_side_angstrom": 10.488, "positions_angstrom": {"Al": [[1.105, 5.516, 8.219], [2.543, 4.714, 0.549], [5.772, 0.894, 5.739], [10.41, 7.74, 1.899], [0.268, 0.09, 10.422], [8.574, 9.783, 1.539], [5.131, 2.847, 10.226], [8.684, 6.576, 7.232], [2.371, 6.775, 2.826], [2.774, 1.509, 0.55], [4.471, 7.621, 8.639], [4.204, 0.28, 8.393], [4.848, 4.786, 2.439], [7.928, 1.22, 9.449]], "O": [[4.276, 1.167, 9.921], [4.243, 9.219, 1.422], [0.234, 10.095, 8.729], [9.664, 7.182, 5.894], [2.127, 5.479, 9.571], [8.465, 4.863, 6.731], [7.478, 7.809, 7.553], [8.99, 0.667, 0.238], [9.983, 4.118, 10.039], [6.627, 9.927, 6.09], [3.629, 4.224, 6.237], [1.033, 9.252, 6.181], [0.42, 1.257, 6.728], [4.571, 3.27, 3.202], [6.6, 6.613, 1.496], [3.452, 3.223, 0.325], [4.9, 1.411, 7.215], [6.56, 2.532, 5.782], [3.209, 8.244, 9.635], [4.521, 0.957, 4.555], [5.417, 3.625, 8.668], [7.828, 5.856, 4.18], [8.675, 8.151, 2.638], [5.24, 5.993, 3.748], [10.236, 9.3, 1.113], [1.195, 4.172, 1.529], [6.844, 2.15, 0.142], [5.671, 4.436, 0.831], [7.786, 5.502, 9.947], [0.692, 3.993, 7.455], [2.632, 0.079, 7.76], [3.054, 1.312, 2.276], [7.243, 3.334, 3.263], [0.919, 1.881, 0.245], [9.358, 2.918, 1.714], [3.351, 5.617, 1.909], [6.908, 9.52, 0.998], [9.217, 3.003, 5.203], [9.895, 6.249, 8.6], [5.975, 8.818, 3.328], [5.998, 4.913, 5.998], [8.671, 2.312, 8.293], [4.361, 6.995, 6.977], [5.217, 9.228, 8.215], [2.844, 6.805, 4.536], [5.383, 6.527, 9.592], [1.972, 7.927, 1.548], [7.457, 10.345, 8.559], [8.315, 0.544, 2.795], [2.078, 10.282, 0.323], [0.681, 7.16, 3.47], [9.897, 6.474, 0.833], [5.641, 0.916, 2.289], [1.605, 6.475, 6.836]], "Si": [[1.095, 10.397, 7.41], [6.801, 9.286, 7.573], [2.887, 8.887, 0.561], [6.335, 5.779, 0.097], [5.665, 9.744, 1.976], [4.337, 1.676, 3.141], [9.395, 5.642, 10.072], [0.143, 3.249, 0.777]], "Ta": [[7.706, 2.067, 1.973], [4.295, 5.85, 5.561], [9.873, 2.808, 6.975], [7.078, 7.249, 3.155], [0.921, 7.516, 5.486], [7.632, 4.125, 5.109]], "Ti": [[5.153, 3.322, 6.972]]}}, "structure_relaxed_by_dft": {"cubic_cell_side_angstrom": 10.488, "positions_angstrom": {"Al": [[1.118, 5.508, 8.211], [2.558, 4.705, 0.547], [5.769, 0.901, 5.737], [10.399, 7.755, 1.907], [0.268, 0.113, 10.446], [8.551, 9.806, 1.528], [5.119, 2.825, 10.218], [8.682, 6.561, 7.248], [2.357, 6.775, 2.82], [2.781, 1.492, 0.566], [4.505, 7.636, 8.638], [4.212, 0.283, 8.392], [4.817, 4.768, 2.452], [7.951, 1.24, 9.433]], "O": [[4.28, 1.158, 9.923], [4.247, 9.193, 1.381], [0.212, 10.11, 8.753], [9.694, 7.173, 5.924], [2.143, 5.445, 9.556], [8.442, 4.87, 6.715], [7.489, 7.817, 7.543], [8.975, 0.71, 0.269], [10.02, 4.121, 10.063], [6.635, 9.939, 6.081], [3.584, 4.262, 6.269], [1.038, 9.236, 6.216], [0.447, 1.246, 6.737], [4.544, 3.247, 3.19], [6.669, 6.618, 1.469], [3.47, 3.208, 0.362], [4.886, 1.427, 7.208], [6.548, 2.545, 5.801], [3.204, 8.226, 9.61], [4.516, 0.96, 4.56], [5.369, 3.635, 8.653], [7.817, 5.861, 4.203], [8.653, 8.163, 2.661], [5.256, 5.967, 3.747], [10.215, 9.327, 1.142], [1.22, 4.183, 1.549], [6.836, 2.155, 0.12], [5.669, 4.455, 0.833], [7.799, 5.466, 9.921], [0.673, 4.005, 7.433], [2.634, 0.068, 7.783], [3.033, 1.274, 2.288], [7.23, 3.315, 3.263], [0.921, 1.889, 0.266], [9.375, 2.948, 1.749], [3.35, 5.627, 1.898], [6.904, 9.51, 0.977], [9.171, 3.006, 5.194], [9.908, 6.245, 8.606], [5.953, 8.79, 3.298], [5.957, 4.892, 6.022], [8.716, 2.323, 8.277], [4.409, 7.002, 6.97], [5.238, 9.236, 8.211], [2.845, 6.786, 4.528], [5.419, 6.549, 9.606], [1.959, 7.903, 1.51], [7.476, 10.366, 8.542], [8.277, 0.565, 2.792], [2.077, 10.267, 0.303], [0.679, 7.189, 3.467], [9.877, 6.497, 0.823], [5.62, 0.903, 2.268], [1.646, 6.498, 6.85]], "Si": [[1.096, 10.386, 7.443], [6.822, 9.302, 7.559], [2.882, 8.87, 0.539], [6.362, 5.764, 0.09], [5.655, 9.739, 1.949], [4.321, 1.651, 3.135], [9.409, 5.627, 10.075], [0.165, 3.26, 0.811]], "Ta": [[7.73, 2.089, 1.95], [4.278, 5.846, 5.573], [9.898, 2.787, 6.945], [7.072, 7.243, 3.136], [0.931, 7.517, 5.501], [7.602, 4.123, 5.116]], "Ti": [[5.103, 3.322, 6.968]]}}, "run_times": ["a learned potential's quench at 7 K/ps in LAMMPS, 4 melts to a run, 4 runs (398 to 400 atoms): 3,611 to 5,152 s each on 4 vCPUs (AMD EPYC).", "a learned potential's quench of 6 small cells in LAMMPS (80 atoms): 191 s on 4 vCPUs (AMD EPYC).", "r²SCAN relaxation, 6 runs (77 to 83 atoms): 30 to 74 s each on 16 vCPUs (AMD EPYC, Intel Xeon).", "r²SCAN single point, 6 runs (77 to 83 atoms): 8 to 14 s each on 16 vCPUs (AMD EPYC, Intel Xeon).", "HSE06 single point, 6 runs (77 to 83 atoms): 14 to 24 s each on 16 vCPUs (AMD EPYC, Intel Xeon)."]}